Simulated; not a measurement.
{"formula": "FrNaCdS2", "space_group": "I-4m2", "property": "band gap", "method": {"name": "HSE06, without phonons or spin–orbit coupling, but for the values that name the coupling", "program": "dft", "known_error": "In our tests on 150 semiconductors to which it gave 1 to 4 eV, HSE06 missed the measured gap by 0.3 eV on average, and was up to about 1 eV too narrow in ionic ones."}, "notes": ["The change that spin–orbit coupling makes to the gap is from HSE06 made self-consistent with it.", "The remaining notes are on the crystal's structure and ground state.", "Nearly all the compounds of Fr from which the hull is built are copies of like elements' compounds, so a missing competing phase is likelier than usual."], "values": {"band_gap_eV": 2.57, "gap_type": "direct", "valence_top_at": "Γ", "conduction_bottom_at": "Γ", "least_direct_gap_eV": 2.57, "band_gap_with_spin_orbit_eV": 2.53, "least_direct_gap_with_spin_orbit_eV": 2.53}, "structure": {"cell": {"a": 4.42, "c": 14.302}, "sites": [["Fr", "2a", 0, 0, 0], ["Na", "2c", 0, 0.5, 0.25], ["Cd", "2d", 0, 0.5, 0.75], ["S", "4e", 0, 0, 0.3506]], "relaxed_in": "r²SCAN+rVV10", "starting_structure": "a guess, made by putting other elements into another crystal's structure, with its cell estimated from like compounds, by learned potentials and a fit to DFT's volumes"}, "ground_state": {"method": "r²SCAN+rVV10", "program": "dft", "energy_above_hull_meV_per_atom": 0, "band_gap_eV": 2.05, "band_gap_with_spin_orbit_eV": 2.02, "magnetic_order": "none"}, "run_times": {"this_property": ["HSE06 single point with band energies (5 atoms, 75 k-points, bands at 2 k-points): 16 s on 16 vCPUs (Intel Xeon).", "HSE06 single point (5 atoms, 32 k-points): 7 s on 16 vCPUs (Intel Xeon).", "HSE06+SOC single point (5 atoms, 32 k-points): 2.8 min on 16 vCPUs (Intel Xeon).", "Together these used 51 vCPU-minutes."]}}